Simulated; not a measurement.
{"formula": "Ba4LuPt3O12", "space_group": "C2/m", "property": "band gap", "method": {"name": "HSE06, without phonons or spin–orbit coupling", "program": "dft", "known_error": "In our tests HSE06 and r²SCAN disagreed on which magnets are half-metals, as on Co₂MnSi and Co₂FeSi, and we have no test of one spin's gap against measurement."}, "notes": ["HSE06 exaggerates a metal's splitting of the spins, and can make a half-metal of one that really has no such gap, or no moments.", "The calculation keeps the crystal's symmetry, so it could miss a gap that needs orbitals or charges to order, or atoms to pair.", "Spin–orbit coupling, which is left out, can open a gap in a partly filled 4d or 5d shell.", "The remaining notes are on the crystal's structure and ground state.", "Without a U, r²SCAN can turn an insulating oxide or halide with moments into a metal.", "r²SCAN can give a metal moments that are too large, or that the real one lacks, and can choose the wrong order."], "caution": "The crystal's structure or ground state is in some doubt; see the notes after the results.", "values": {"band_gap_eV": 0.0, "gap_of_one_spin_eV": 3.87, "sizes_of_the_largest_moments_within_atomic_spheres_μB": {"Pt": 0.14, "O": 0.12}}, "structure": {"cell": {"a": 10.12, "b": 5.826, "c": 10.973, "beta": 112.96}, "sites": [["Ba", "4i", 0.1303, 0, 0.3709], ["Ba", "4i", 0.2781, 0, 0.8667], ["Lu", "2a", 0, 0, 0], ["Pt", "2d", 0, 0.5, 0.5], ["Pt", "4i", 0.4289, 0, 0.2317], ["O", "4i", 0.2317, 0, 0.0957], ["O", "4i", 0.378, 0, 0.6091], ["O", "8j", 0.0132, 0.2558, 0.863], ["O", "8j", 0.1138, 0.2768, 0.6454]], "relaxed_in": "r²SCAN", "starting_structure": "a guess, made by putting other elements into another crystal's structure, and relaxing or resizing it with learned potentials"}, "ground_state": {"method": "r²SCAN", "program": "dft", "energy_above_hull_meV_per_atom": 5, "band_gap_eV": 0.0, "band_gap_with_spin_orbit_eV": 0.0, "magnetic_order": "ferromagnetic", "kind_of_order_is_decided_in_this_method": false}, "notes_on_the_results": {"notes": ["It is a half-metal in HSE06: the majority spin has a gap of 3.87 eV, with the Fermi level about 0.3 eV above the gap's lower edge.", "In r²SCAN it isn't a half-metal.", "The remaining notes are on the crystal's structure and ground state.", "The magnetic order is undecided, since a rougher run with opposed spins, which are slight within the atomic spheres, ended near or below parallel spins and wasn't followed up.", "The ground state's Fermi level lies about 0.2 eV below a gap of about 2.3 eV, with 1 hole between them for every 20 atoms. A functional without exact exchange, or a high symmetry, can spread out a carrier that the real crystal traps."]}, "run_times": {"this_property": ["HSE06 single point with band energies (20 atoms, 64 k-points, bands at 11 k-points, spin-polarised): 76 s on 16 vCPUs (AMD EPYC).", "PBEsol+U single point (20 atoms, 15 k-points, spin-polarised): 14 s on 4 vCPUs (Intel Xeon).", "HSE06 single point (20 atoms, 64 k-points, spin-polarised): 90 s on 16 vCPUs (Intel Xeon).", "Together these used 45 vCPU-minutes."]}}